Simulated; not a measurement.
{"formula": "BaAu3Sn", "space_group": "P4/nmm", "property": "plasma frequency and Fermi velocity", "method": {"name": "r²SCAN", "program": "The DFT code and BoltzTraP2 26.3.1", "known_error": "In our tests on 28 metals, its plasma frequencies missed the measured ones by 13% in the median and were mostly too high, most of all in the magnets Fe and FeSn, at 1.7 and 2.6 times the measured."}, "notes": ["BoltzTraP2 interpolated the bands from 540 irreducible k-points. The sums over the Fermi surface are at 300 K, without spin–orbit coupling. The plasma frequency is Drude's, unscreened. All electrons are taken to have one mean free path λ, which isn't calculated. Correlations that make electrons heavier are left out."], "values": {"plasma_frequency_eV": 4.62, "rms_fermi_velocity_1e5_m_per_s": 6.73, "resistivity_times_mean_free_path_1e-16_ohm_m2": 17.4, "lowest_plasma_frequency_eV": 4.16, "highest_plasma_frequency_eV": 5.43, "resistivity_times_mean_free_path_along_best_axis_1e-16_ohm_m2": 14.1, "resistivity_times_mean_free_path_along_worst_axis_1e-16_ohm_m2": 19.8}, "structure": {"origin_choice": 2, "cell": {"a": 6.732, "c": 5.676}, "sites": [["Ba", "2a", 0.75, 0.25, 0], ["Au", "2c", 0.25, 0.25, 0.2086], ["Au", "4e", 0, 0, 0.5], ["Sn", "2c", 0.25, 0.25, 0.7365]], "relaxed_in": "r²SCAN", "starting_structure": "a guess, made by putting other elements into a structure that a learned potential had relaxed, and scaling its cell"}, "ground_state": {"method": "r²SCAN", "program": "dft", "energy_above_hull_meV_per_atom": 13, "magnetic_order": "none"}, "notes_on_the_results": {"notes": ["The plasma frequency is 4.16 eV in the ab plane and 5.43 along c, with a root mean square of 4.62. On their own k-mesh, these sums have 0.46 states per eV and atom at the Fermi level.", "The resistivity times λ is 19.8 × 10⁻¹⁶ Ω m² in the ab plane and 14.1 along c, with a harmonic mean of 17.4."]}, "run_times": {"this_property": ["r²SCAN single point with band energies (10 atoms, 160 k-points, bands at 42 k-points): 51 s on 4 vCPUs (Intel Xeon).", "r²SCAN single point with band energies, 6 runs (10 atoms, 160 k-points): from 12 s (bands at 90 k-points) to 41 s (bands at 320 k-points) on 16 vCPUs, summing to 2.1 min.", "BoltzTraP2, band interpolation and Boltzmann transport, 4 runs (10 atoms, 4 bands): from 8 s (42 irreducible k-points) to 10 s (216 irreducible k-points) on 4 vCPUs (AMD EPYC), summing to 36 s.", "Together these used 39 vCPU-minutes."]}}